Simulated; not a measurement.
{"formula": "Fr(NH3)NH2", "space_group": "Pnma", "property": "Bader charges", "method": {"name": "r²SCAN, with Bader's analysis of the density", "program": "our DFT code", "known_error": "In our tests on over 100 crystals, our DFT code's and VASP's mean charges of an element differed by 0.01 e in the median, and by about 0.3 e at most, in perchlorates, where our DFT code's match a calculation with all the electrons."}, "notes": ["Sites are numbered by element in the order of the structure's list, and are given only where an element's atoms differ by 0.05 e or more.", "A Bader charge is not an oxidation state: in a salt it's usually smaller, and in an alloy it also counts how the atoms share the space.", "Our own script averages the atoms' charges, and gives any maximum of the density on a bond between two like atoms of a non-metal or metalloid to those atoms.", "The values leave out spin–orbit coupling.", "The remaining notes are on the crystal's structure and ground state.", "Nearly all the compounds of Fr from which the hull is built are copies of like elements' compounds, so a missing competing phase is likelier than usual.", "The gap in r²SCAN is typically 20 to 30% too narrow, by our tests."], "values": {"mean_charges_e": {"Fr": 0.86, "N": -1.28, "H": 0.34}, "charges_of_unlike_sites_e": {"H1": 0.26, "H2": 0.35, "H3": 0.25, "H4": 0.42}, "mean_basin_volumes_Å3": {"Fr": 40.1, "N": 19.3, "H": 4.3}}, "structure": {"cell": {"a": 7.256, "b": 5.418, "c": 10.199}, "sites": [["Fr", "4c", 0.2171, 0.25, 0.072], ["N", "4c", 0.1407, 0.25, 0.3765], ["N", "4c", 0.4909, 0.25, 0.7445], ["H", "4c", 0.1253, 0.25, 0.4762], ["H", "4c", 0.131, 0.25, 0.7538], ["H", "4c", 0.2811, 0.25, 0.3662], ["H", "8d", 0.0504, 0.5955, 0.2962]], "relaxed_in": "r²SCAN", "starting_structure": "a guess, made by putting other elements into another crystal's structure, with its cell estimated from like compounds, by learned potentials and a fit to DFT's volumes"}, "ground_state": {"method": "r²SCAN", "program": "our DFT code", "energy_above_hull_meV_per_atom": 0, "magnetic_order": "none"}, "run_times": {"this_property": ["Our DFT code, r²SCAN single point with Bader charges (32 atoms, 96 k-points): 10 s on 16 vCPUs (Intel Xeon)."]}}